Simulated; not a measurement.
{"material": "ZrO2 with Ge on 12.5% of the cation sites, as a (111) film at +2% biaxial strain", "wanted": "its permittivity, stiffness and piezoelectric constants", "method": "Plane-wave PAW r²SCAN+rVV10 relaxations, in a cell of 96 sites, from starts that the learned potential PET-MAD proposed.", "no_result": "No stress-free polar phase was found for this composition, so there was no plane from which to strain a film.", "run_times": ["one phase's search with PET-MAD, and its r²SCAN+rVV10 relaxations, 3 runs (96 atoms): 393 to 583 s each on 4 vCPUs (AMD EPYC).", "one phase's search with PET-MAD, and its r²SCAN+rVV10 relaxations, 3 runs (96 atoms): 311 to 517 s each on 8 vCPUs (AMD EPYC)."]}